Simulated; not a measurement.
{"material": "amorphous Si₆₅Y₂₅La₁₀ oxynitride with 36% N", "family": "silicate, aluminate and oxynitride glasses", "design": {"Al": 0, "Mg": 0, "Sr": 0, "La": 10, "Y": 25, "Sc": 0, "Ta": 0, "Ti": 0, "nitrogen": 36}, "nominal_atomic_percent": {"Si": 25.52, "Y": 9.82, "La": 3.93, "O": 38.87, "N": 21.86}, "method": "One small cell of this glass, which a learned potential quenched from the melt. r²SCAN in the DFT code relaxed the atoms without spin, in a cell whose volume the potential had set, and HSE06 was run on the result. A gap lies between a cell's highest filled and lowest empty levels at Γ, so tail and defect states count. The formation energy is from the elements' crystals and O₂ and N₂ molecules, with no correction. The quench is many orders of magnitude faster than any real melt's, and the glass has no hydrogen or pores, so a deposited film may be denser or lighter. This composition may crystallise, unmix or lose nitrogen when it is really melted.", "check_against_measurements": "None of these values has been checked against measurements.", "atoms_in_the_cell": {"La": 3, "N": 17, "O": 31, "Si": 20, "Y": 8}, "shows_crystalline_order": false, "formation_energy_ev_per_atom": -2.514, "r2scan_gap_ev": 3.236, "hse06_gap_ev": 4.107, "relaxation": {"converged": true, "steps": 13, "energy_change_ev": -0.191, "largest_force_left_ev_per_angstrom": 0.037}, "structure_from_the_learned_potential": {"cubic_cell_side_angstrom": 10.148, "positions_angstrom": {"La": [[8.53, 1.575, 0.207], [7.128, 8.03, 9.14], [3.484, 5.115, 3.863]], "N": [[1.745, 6.959, 4.162], [7.569, 5.653, 0.888], [9.492, 10.134, 3.219], [0.576, 2.787, 4.484], [4.511, 5.274, 7.739], [1.596, 10.098, 8.51], [1.352, 2.385, 9.905], [9.727, 5.297, 3.03], [9.487, 2.527, 2.249], [2.063, 2.205, 6.96], [5.22, 7.942, 7.859], [9.68, 7.513, 2.085], [3.415, 8.84, 0.986], [3.838, 1.459, 1.201], [5.242, 0.755, 9.086], [1.888, 1.041, 2.585], [4.644, 6.112, 0.427]], "O": [[4.661, 7.031, 2.609], [2.764, 7.295, 6.742], [6.401, 2.193, 1.058], [8.028, 3.526, 9.091], [4.693, 0.296, 6.506], [2.143, 6.379, 1.773], [1.621, 7.623, 9.405], [0.216, 7.509, 6.388], [4.073, 9.781, 3.477], [9.727, 1.548, 7.992], [0.351, 9.71, 0.734], [1.603, 9.442, 5.494], [5.508, 4.556, 2.578], [8.004, 3.594, 4.385], [8.627, 1.071, 5.463], [7.33, 10.016, 7.671], [7.963, 9.376, 1.001], [2.103, 3.748, 1.611], [4.537, 3.398, 9.592], [7.032, 6.768, 2.906], [9.453, 8.62, 8.753], [2.484, 4.461, 5.791], [4.887, 6.676, 5.359], [4.414, 2.77, 4.676], [2.41, 4.941, 9.368], [10.093, 4.856, 10.097], [8.506, 6.08, 8.503], [6.291, 2.277, 7.04], [7.876, 8.773, 5.029], [6.698, 0.447, 3.647], [0.097, 4.21, 6.843]], "Si": [[2.275, 2.114, 1.268], [1.628, 7.807, 5.585], [1.261, 3.407, 5.995], [3.357, 10.14, 2.055], [8.417, 4.968, 9.677], [0.747, 8.98, 9.442], [3.544, 7.206, 1.345], [1.209, 1.565, 8.318], [4.426, 6.784, 6.942], [0.819, 6.599, 2.838], [9.438, 3.673, 3.549], [5.087, 1.942, 0.119], [5.912, 5.898, 1.751], [9.364, 9.146, 1.8], [1.37, 4.074, 0.144], [5.938, 0.718, 7.528], [4.127, 5.006, 9.341], [8.494, 6.273, 2.27], [0.306, 1.458, 3.194], [8.131, 0.055, 4.289]], "Y": [[0.613, 6.182, 8.028], [9.447, 9.564, 6.752], [3.651, 9.181, 8.782], [4.244, 3.233, 6.889], [5.795, 8.334, 4.207], [3.084, 0.819, 5.069], [8.388, 2.899, 6.71], [6.216, 2.606, 3.343]]}}, "structure_relaxed_by_dft": {"cubic_cell_side_angstrom": 10.148, "positions_angstrom": {"La": [[8.53, 1.523, 0.138], [7.095, 7.995, 9.216], [3.528, 5.136, 3.919]], "N": [[1.741, 6.95, 4.244], [7.604, 5.629, 0.919], [9.538, 10.128, 3.283], [0.593, 2.768, 4.448], [4.516, 5.287, 7.76], [1.481, 10.07, 8.49], [1.398, 2.393, 9.854], [9.758, 5.284, 3.046], [9.47, 2.506, 2.226], [2.07, 2.161, 6.925], [5.161, 7.95, 7.974], [9.69, 7.52, 2.151], [3.425, 8.798, 0.971], [3.815, 1.409, 1.087], [4.932, 0.924, 8.752], [1.896, 1.023, 2.534], [4.663, 6.114, 0.482]], "O": [[4.706, 7.042, 2.656], [2.739, 7.294, 6.828], [6.357, 2.047, 0.898], [8.024, 3.553, 9.064], [4.938, 0.085, 6.146], [2.172, 6.379, 1.836], [1.468, 7.626, 9.436], [0.228, 7.579, 6.471], [4.111, 9.816, 3.405], [9.707, 1.611, 7.975], [0.309, 9.725, 0.782], [1.687, 9.454, 5.51], [5.531, 4.536, 2.593], [8.023, 3.572, 4.351], [8.659, 1.082, 5.509], [7.291, 10.071, 7.777], [7.925, 9.346, 1.108], [2.127, 3.718, 1.608], [4.551, 3.45, 9.594], [7.06, 6.743, 2.941], [9.307, 8.768, 8.84], [2.515, 4.43, 5.823], [4.861, 6.727, 5.413], [4.411, 2.779, 4.651], [2.426, 4.968, 9.388], [10.125, 4.829, 10.103], [8.564, 6.103, 8.553], [6.283, 2.245, 6.859], [7.878, 8.808, 5.081], [6.771, 0.467, 3.64], [0.112, 4.191, 6.785]], "Si": [[2.271, 2.093, 1.222], [1.63, 7.836, 5.649], [1.282, 3.377, 5.972], [3.358, 10.129, 2.0], [8.456, 4.963, 9.696], [0.637, 8.999, 9.478], [3.58, 7.185, 1.406], [1.197, 1.556, 8.283], [4.414, 6.817, 6.998], [0.831, 6.609, 2.901], [9.457, 3.649, 3.518], [5.019, 1.925, 10.118], [5.943, 5.903, 1.827], [9.346, 9.146, 1.868], [1.399, 4.067, 0.149], [5.912, 0.688, 7.356], [4.145, 5.039, 9.371], [8.522, 6.264, 2.29], [0.319, 1.449, 3.163], [8.17, 0.076, 4.333]], "Y": [[0.662, 6.146, 8.005], [9.452, 9.613, 6.827], [3.536, 9.159, 8.803], [4.242, 3.22, 6.966], [5.786, 8.454, 4.312], [3.152, 0.826, 5.018], [8.37, 2.935, 6.673], [6.21, 2.572, 3.302]]}}, "run_times": ["a learned potential's quench at 7 K/ps in LAMMPS, 4 melts to a run, 4 runs (397 to 400 atoms): 3,405 to 3,436 s each on 4 vCPUs (AMD EPYC).", "a learned potential's quench of 6 small cells in LAMMPS (79 atoms): 162 s on 4 vCPUs (AMD EPYC).", "r²SCAN relaxation, 6 runs (79 atoms): 19 to 57 s each on 16 vCPUs (AMD EPYC).", "r²SCAN single point, 6 runs (79 atoms): 6 to 9 s each on 16 vCPUs (AMD EPYC).", "HSE06 single point, 6 runs (79 atoms): 12 to 19 s each on 16 vCPUs (AMD EPYC, Intel Xeon)."]}